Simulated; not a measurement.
{"material": "F-43m AlSb(110) on Fm-3m NiO(100)", "family": "junctions of semiconductors and insulators", "design": {"substrate": "NiO", "film": "AlSb", "fit": 1}, "method": "One abrupt interface between two stoichiometric slabs in vacuum, at 0 K, with the film strained to the substrate. Indices are on the axes of each space group's standard setting. Each crystal was relaxed beforehand in r²SCAN+rVV10 in VASP. The learned potential PET-MAD ranked its faces and endings, and with D3 chose the arrangement, and but for magnetic metals and some other magnets set the film's thinning and inner displacements and each slab's far face, which DFT holds as they are. r²SCAN+rVV10 in our DFT code (PAW, 480 eV, dipole correction) relaxed up to 6 Å on each side of the interface, and the same atoms of each slab alone, for up to three pairs of endings. The values are those of the pair with the highest work of separation less the cost of its two cuts, which is the potential's less what the bare slabs gain in DFT. Band edges are those of the unstrained bulk crystals in HSE06, plus any spin–orbit shift from r²SCAN in VASP, lined up by the atoms' potentials in each slab's middle, and followed to the interface along any field there.", "check_against_measurements": {"summary": "The valence offsets were compared with published measurements on 103 pairs, whatever face was measured, and the conduction offsets on 40, many of them derived from measured gaps. They were 0.91 and 0.93 eV off (root mean square). Half of the valence offsets were within 0.38 eV, but 19 missed by over 1 eV, and the worst by 3.9 eV. Sorted afterwards, those with a face that is said to be made neutral by a partly filled plane, or with a warning of a field, did no better than predicting no change, and those with a gap of over 6 eV were about 1.2 eV off. The work and the dipole are unchecked. About a fifth of the library was added after this comparison: most of its magnets, ordered alloys and semimetals, every crystal of over 24 atoms, and those with Pr, Nd or a noble gas.", "properties": {"valence offset": {"bar": "missed, with a mean error in a change of 0.92 eV, against a bar of 0.35 and 1.76 for predicting no change", "least_change_taken_as_resolved": "0.95 eV"}, "conduction offset": {"bar": "missed, with a mean error in a change of 0.70 eV, against a bar of 0.35 and 1.42 for predicting no change", "least_change_taken_as_resolved": "0.95 eV"}}}, "known_limit": "Our DFT code often warns that a k-mesh, which is shifted off Γ, lacks the crystal's symmetry. For 107 bulk crystals with that warning, the HSE06 gaps were within 0.1 eV of VASP's. Its effect on the slabs is untested.", "warnings": ["HSE06 can miss a magnet's gap by over 1 eV. It makes those of iron(III)'s and chromium(III)'s oxides too wide, and those of manganese(II)'s compounds too narrow.", "Nothing tests how far the two crystals would react in time, or whether this interface could be grown. Other faces, endings or oxygen contents can give very different values."], "substrate": {"formula": "NiO", "space_group": "Fm-3m", "lattice_lengths_A": [4.149, 4.149, 4.149], "face": "(100)", "cells_in_the_ending": 1, "outer_planes_before_relaxing": "Ni₂O₂, Ni₂O₂ at 2.1 Å", "on_the_relaxed_bare_face": "each element's outermost atom lies at a depth of 0.0 Å for O and 0.0 Å for Ni", "space_group_note": "The group is that without the spins. The cell was relaxed in a magnetic order of lower symmetry.", "hse06_gap_eV": 4.63, "r2scan_rvv10_gap_without_spin_orbit_coupling_eV": 2.4, "spin_orbit_coupling_included": false, "bare_ionisation_energy_eV": 6.06, "bare_electron_affinity_eV": 1.44}, "film": {"formula": "AlSb", "space_group": "F-43m", "lattice_lengths_A": [6.165, 6.165, 6.165], "face": "(110)", "cells_in_the_ending": 1, "outer_planes_before_relaxing": "AlSb, AlSb at 2.2 Å", "on_the_relaxed_bare_face": "each element's outermost atom lies at a depth of 0.0 Å for Sb and 0.8 Å for Al", "note": "The lattice lengths are the unstrained crystal's, and the bare levels the strained film's.", "hse06_gap_eV": 1.55, "r2scan_rvv10_gap_without_spin_orbit_coupling_eV": 1.45, "spin_orbit_coupling_included": true, "bare_ionisation_energy_eV": 5.0, "bare_electron_affinity_eV": 3.45}, "fit": "2 cells of AlSb(110) on 3 of NiO(100), with [001] along [01-1], in 51.6 Å² and 152 atoms; the film is strained by +1.0% and −4.9% in the plane and +2.0% along its normal", "values": {"valence_offset_eV": 0.85, "conduction_offset_eV": -2.22, "work_of_separation_J_per_m2": 0.45, "shortest_distance_across_A": 3.0, "interface_dipole_eV": -0.21, "alignment": "straddling (type I), with the lower conduction edge in AlSb and the higher valence edge in AlSb"}, "standard_errors": {}, "definitions": {"valence_offset_eV": "The film's valence edge less the substrate's.", "conduction_offset_eV": "The film's conduction edge less the substrate's.", "work_of_separation_J_per_m2": "The energy to part the interface into two relaxed slabs, with the film still strained.", "shortest_distance_across_A": "The shortest distance between an atom of the substrate and one of the film.", "interface_dipole_eV": "How far joining raises the film's levels against the substrate's, from where a common vacuum level puts them."}, "search": ["the learned potential PET-MAD, with D3's dispersion, relaxed 32 placings, and has a work of separation of 0.43 J/m² for this one", "NiO ends, before relaxing and in one cell of its face, in Ni₂O₂, Ni₂O₂ at 2.1 Å", "AlSb ends, before relaxing and in one cell of its face, in AlSb, AlSb at 2.2 Å", "the potential has no spin, and was given Mg in place of Ni"], "other_endings": [], "bonding": "shortest distance across 3.00 Å (Sb–Ni, the film's atom first); contacts within 1.17 times their covalent radii and 0.7 Å of both atoms' shortest: Sb–Ni 3.9 per nm² at 3.00–3.08 Å", "magnetism": ["bulk NiO is antiferromagnetic, with 1.6 µB on Ni, which came lowest from 3 collinear starts in VASP's r²SCAN before it was relaxed, by 170 meV for each magnetic atom; longer and non-collinear orders weren't tried, and the real crystal's may differ", "in our DFT code's spheres, which differ from VASP's, its magnetic atoms nearest the interface have 1.5 to 1.6 µB on Ni, against 1.6 µB on Ni at the bare face; inside the slab they have 1.6 µB on Ni", "NiO's cells are counted as magnetic ones, and its slab's moments needn't cancel", "with spins started as in the bulk, the joined cell has 0.0 µB, and its parts 0.0"], "moments_of_the_structures_atoms_bohr_magnetons": [1.56, 0.06, -1.56, -0.06, 1.58, -0.03, -1.58, 0.03, 1.56, -0.0, -1.57, 0.0, 1.57, -0.0, -1.57, 0.0, 1.57, -0.0, -1.57, 0.0, 1.57, 0.0, -1.57, -0.0, 1.56, -0.0, -1.56, 0.0, 1.56, 0.03, -1.56, -0.04, 1.55, -0.05, -1.55, 0.06, 1.56, 0.06, -1.56, -0.06, 1.58, -0.03, -1.58, 0.03, 1.56, -0.0, -1.57, 0.0, 1.57, -0.0, -1.57, 0.0, 1.57, -0.0, -1.57, 0.0, 1.57, 0.0, -1.57, -0.0, 1.56, -0.0, -1.56, 0.0, 1.56, 0.04, -1.57, -0.04, 1.55, -0.05, -1.53, 0.05, 1.56, 0.06, -1.56, -0.06, 1.58, -0.03, -1.58, 0.03, 1.56, -0.0, -1.56, 0.0, 1.57, -0.0, -1.57, 0.0, 1.57, -0.0, -1.57, 0.0, 1.57, 0.0, -1.57, -0.0, 1.56, -0.0, -1.56, 0.0, 1.56, 0.02, -1.57, -0.04, 1.55, -0.06, -1.55, 0.05, 0.0, 0.0, 0.0, -0.0, -0.0, 0.0, 0.0, -0.0, -0.0, 0.0, 0.0, -0.0, -0.0, 0.0, 0.0, -0.0, -0.0, 0.0, 0.01, 0.0, 0.01, 0.0, 0.0, 0.0, 0.0, -0.0, -0.0, 0.0, 0.0, -0.0, -0.0, 0.0, 0.0, -0.0, -0.0, 0.0, 0.0, 0.0, 0.0, 0.0, 0.01, -0.0, 0.0, 0.0], "structure": {"cell_A": [[0.0, 5.862, 0.0], [-8.809, 0.0, 0.0], [0.0, 0.0, 56.0]], "symbols": "Ni O Ni O Ni O Ni O Ni O Ni O Ni O Ni O Ni O Ni O Ni O Ni O Ni O Ni O Ni O Ni O Ni O Ni O Ni O Ni O Ni O Ni O Ni O Ni O Ni O Ni O Ni O Ni O Ni O Ni O Ni O Ni O Ni O Ni O Ni O Ni O Ni O Ni O Ni O Ni O Ni O Ni O Ni O Ni O Ni O Ni O Ni O Ni O Ni O Ni O Ni O Ni O Ni O Ni O Al Sb Al Sb Al Sb Al Sb Al Sb Al Sb Al Sb Al Sb Al Sb Al Sb Al Sb Al Sb Al Sb Al Sb Al Sb Al Sb Al Sb Al Sb Al Sb Al Sb Al Sb Al Sb", "substrate_atoms": 108, "positions_from_the_learned_potential_A": [[-5.88, 5.84, 6.64], [-4.41, 1.44, 6.63], [-5.88, 2.91, 6.64], [-4.41, 4.37, 6.63], [-4.41, 1.44, 8.74], [-5.88, 2.91, 8.76], [-4.41, 4.37, 8.74], [-5.87, 5.84, 8.76], [-5.87, 2.91, 10.84], [-4.41, 4.37, 10.86], [-5.87, 5.84, 10.84], [-4.41, 1.44, 10.86], [-4.4, 4.37, 12.95], [-5.87, 5.84, 12.95], [-4.4, 1.44, 12.95], [-5.87, 2.91, 12.95], [-5.87, 5.84, 15.03], [-4.4, 1.45, 15.03], [-5.87, 2.91, 15.03], [-4.4, 4.38, 15.03], [-4.4, 1.45, 17.1], [-5.87, 2.92, 17.1], [-4.4, 4.38, 17.1], [-5.87, 5.85, 17.1], [-5.87, 2.92, 19.22], [-4.4, 4.38, 19.18], [-5.87, 5.85, 19.22], [-4.4, 1.45, 19.18], [-4.41, 4.39, 21.32], [-5.87, 5.85, 21.29], [-4.41, 1.45, 21.32], [-5.87, 2.92, 21.29], [-5.86, 5.85, 23.49], [-4.39, 1.46, 23.39], [-5.86, 2.91, 23.41], [-4.39, 4.37, 23.39], [-2.94, 5.84, 6.64], [-1.47, 1.44, 6.63], [-2.94, 2.91, 6.64], [-1.47, 4.37, 6.63], [-1.47, 1.44, 8.74], [-2.94, 2.91, 8.76], [-1.47, 4.37, 8.74], [-2.94, 5.84, 8.76], [-2.94, 2.91, 10.84], [-1.47, 4.37, 10.86], [-2.94, 5.84, 10.84], [-1.47, 1.44, 10.86], [-1.47, 4.37, 12.95], [-2.94, 5.84, 12.95], [-1.47, 1.44, 12.95], [-2.94, 2.91, 12.95], [-2.94, 5.84, 15.03], [-1.47, 1.45, 15.03], [-2.94, 2.91, 15.03], [-1.47, 4.38, 15.03], [-1.47, 1.45, 17.1], [-2.94, 2.92, 17.1], [-1.47, 4.38, 17.1], [-2.94, 5.85, 17.1], [-2.93, 2.92, 19.22], [-1.47, 4.38, 19.19], [-2.93, 5.85, 19.22], [-1.47, 1.45, 19.18], [-1.46, 4.39, 21.33], [-2.93, 5.85, 21.28], [-1.46, 1.45, 21.32], [-2.93, 2.92, 21.28], [-2.93, 5.85, 23.42], [-1.47, 1.46, 23.4], [-2.93, 2.91, 23.39], [-1.48, 4.37, 23.4], [-0.0, 5.84, 6.64], [-7.34, 1.44, 6.63], [-0.0, 2.91, 6.64], [-7.34, 4.37, 6.63], [-7.34, 1.44, 8.74], [-0.0, 2.91, 8.76], [-7.34, 4.37, 8.74], [-0.0, 5.84, 8.76], [-0.0, 2.91, 10.84], [-7.34, 4.37, 10.86], [-0.0, 5.84, 10.84], [-7.34, 1.44, 10.86], [-7.34, 4.37, 12.95], [-8.81, 5.84, 12.95], [-7.34, 1.44, 12.95], [-8.81, 2.91, 12.95], [-8.81, 5.84, 15.03], [-7.34, 1.45, 15.03], [-8.81, 2.91, 15.03], [-7.34, 4.38, 15.03], [-7.34, 1.45, 17.1], [-8.81, 2.92, 17.1], [-7.34, 4.38, 17.1], [-8.81, 5.85, 17.1], [-8.8, 2.92, 19.22], [-7.34, 4.38, 19.19], [-8.81, 5.85, 19.22], [-7.34, 1.45, 19.19], [-7.34, 4.39, 21.34], [-8.8, 5.85, 21.3], [-7.34, 1.44, 21.34], [-8.8, 2.92, 21.29], [-0.0, 5.85, 23.5], [-7.33, 1.46, 23.43], [-8.81, 2.91, 23.42], [-7.33, 4.38, 23.43], [-2.81, 4.38, 48.55], [-5.01, 5.59, 49.37], [-5.0, 0.92, 46.98], [-2.8, 2.42, 46.81], [-2.8, 3.9, 44.61], [-5.0, 5.38, 44.68], [-5.0, 0.94, 42.43], [-2.8, 2.42, 42.43], [-2.8, 3.87, 40.2], [-5.0, 5.35, 40.2], [-5.0, 0.94, 37.98], [-2.8, 2.42, 37.98], [-2.8, 3.87, 35.76], [-5.0, 5.35, 35.76], [-5.0, 0.94, 33.54], [-2.8, 2.42, 33.54], [-2.8, 3.9, 31.36], [-5.0, 5.38, 31.28], [-5.01, 0.93, 29.0], [-2.8, 2.41, 29.15], [-2.81, 4.37, 27.45], [-5.03, 5.54, 26.63], [-7.22, 4.38, 48.55], [-0.61, 5.59, 49.37], [-0.6, 0.92, 46.98], [-7.2, 2.42, 46.81], [-7.21, 3.9, 44.61], [-0.6, 5.38, 44.68], [-0.6, 0.94, 42.43], [-7.2, 2.42, 42.43], [-7.2, 3.87, 40.2], [-0.6, 5.35, 40.2], [-0.6, 0.94, 37.98], [-7.2, 2.42, 37.98], [-7.2, 3.87, 35.76], [-0.6, 5.35, 35.76], [-0.6, 0.94, 33.54], [-7.2, 2.42, 33.54], [-7.21, 3.92, 31.37], [-0.6, 5.38, 31.27], [-0.6, 0.93, 29.0], [-7.2, 2.4, 29.19], [-7.22, 4.35, 27.47], [-0.59, 5.54, 26.63]], "relaxed_positions_A": [[-5.88, 5.84, 6.64], [-4.41, 1.44, 6.63], [-5.88, 2.91, 6.64], [-4.41, 4.37, 6.63], [-4.41, 1.44, 8.74], [-5.88, 2.91, 8.76], [-4.41, 4.37, 8.74], [-5.87, 5.84, 8.76], [-5.87, 2.91, 10.84], [-4.41, 4.37, 10.86], [-5.87, 5.84, 10.84], [-4.41, 1.44, 10.86], [-4.4, 4.37, 12.95], [-5.87, 5.84, 12.95], [-4.4, 1.44, 12.95], [-5.87, 2.91, 12.95], [-5.87, 5.84, 15.03], [-4.4, 1.45, 15.03], [-5.87, 2.91, 15.03], [-4.4, 4.38, 15.03], [-4.4, 1.45, 17.1], [-5.87, 2.92, 17.1], [-4.4, 4.38, 17.1], [-5.87, 5.85, 17.1], [-5.87, 2.92, 19.19], [-4.41, 4.39, 19.18], [-5.87, 5.85, 19.19], [-4.41, 1.45, 19.18], [-4.41, 4.4, 21.27], [-5.87, 5.86, 21.29], [-4.41, 1.46, 21.27], [-5.88, 2.93, 21.26], [-5.86, 5.88, 23.38], [-4.39, 1.49, 23.3], [-5.87, 2.94, 23.32], [-4.39, 4.4, 23.31], [-2.94, 5.84, 6.64], [-1.47, 1.44, 6.63], [-2.94, 2.91, 6.64], [-1.47, 4.37, 6.63], [-1.47, 1.44, 8.74], [-2.94, 2.91, 8.76], [-1.47, 4.37, 8.74], [-2.94, 5.84, 8.76], [-2.94, 2.91, 10.84], [-1.47, 4.37, 10.86], [-2.94, 5.84, 10.84], [-1.47, 1.44, 10.86], [-1.47, 4.37, 12.95], [-2.94, 5.84, 12.95], [-1.47, 1.44, 12.95], [-2.94, 2.91, 12.95], [-2.94, 5.84, 15.03], [-1.47, 1.45, 15.03], [-2.94, 2.91, 15.03], [-1.47, 4.38, 15.03], [-1.47, 1.45, 17.1], [-2.94, 2.92, 17.1], [-1.47, 4.38, 17.1], [-2.94, 5.85, 17.1], [-2.93, 2.92, 19.18], [-1.46, 4.39, 19.18], [-2.93, 5.85, 19.18], [-1.46, 1.45, 19.18], [-1.46, 4.4, 21.28], [-2.93, 5.86, 21.26], [-1.46, 1.46, 21.27], [-2.93, 2.93, 21.25], [-2.94, 5.88, 23.31], [-1.48, 1.49, 23.31], [-2.93, 2.94, 23.3], [-1.48, 4.4, 23.32], [-0.0, 5.84, 6.64], [-7.34, 1.44, 6.63], [-0.0, 2.91, 6.64], [-7.34, 4.37, 6.63], [-7.34, 1.44, 8.74], [-0.0, 2.91, 8.76], [-7.34, 4.37, 8.74], [-0.0, 5.84, 8.76], [-0.0, 2.91, 10.84], [-7.34, 4.37, 10.86], [-0.0, 5.84, 10.84], [-7.34, 1.44, 10.86], [-7.34, 4.37, 12.95], [-8.81, 5.84, 12.95], [-7.34, 1.44, 12.95], [-8.81, 2.91, 12.95], [-8.81, 5.84, 15.03], [-7.34, 1.45, 15.03], [-8.81, 2.91, 15.03], [-7.34, 4.38, 15.03], [-7.34, 1.45, 17.1], [-8.81, 2.92, 17.1], [-7.34, 4.38, 17.1], [-8.81, 5.85, 17.1], [-8.81, 2.92, 19.19], [-7.34, 4.39, 19.19], [-8.81, 5.85, 19.2], [-7.34, 1.45, 19.19], [-7.34, 4.4, 21.3], [-8.8, 5.86, 21.29], [-7.34, 1.46, 21.29], [-8.8, 2.93, 21.27], [-0.01, 5.88, 23.4], [-7.34, 1.49, 23.34], [-8.81, 2.94, 23.32], [-7.34, 4.4, 23.36], [-2.82, 4.37, 48.35], [-5.02, 5.58, 49.17], [-5.01, 0.92, 46.78], [-2.81, 2.41, 46.61], [-2.81, 3.9, 44.41], [-5.01, 5.38, 44.48], [-5.01, 0.94, 42.22], [-2.81, 2.41, 42.22], [-2.81, 3.87, 40.0], [-5.01, 5.34, 40.0], [-5.01, 0.94, 37.78], [-2.81, 2.41, 37.78], [-2.81, 3.87, 35.56], [-5.01, 5.34, 35.56], [-5.01, 0.94, 33.33], [-2.81, 2.41, 33.33], [-2.81, 3.88, 31.13], [-5.0, 5.37, 31.08], [-5.01, 0.89, 28.77], [-2.81, 2.42, 28.9], [-2.81, 4.32, 27.06], [-5.04, 5.57, 26.33], [-7.22, 4.37, 48.35], [-0.61, 5.58, 49.17], [-0.6, 0.92, 46.78], [-7.21, 2.41, 46.61], [-7.21, 3.9, 44.41], [-0.61, 5.38, 44.48], [-0.6, 0.94, 42.22], [-7.21, 2.41, 42.22], [-7.21, 3.87, 40.0], [-0.6, 5.34, 40.0], [-0.6, 0.94, 37.78], [-7.21, 2.41, 37.78], [-7.21, 3.87, 35.56], [-0.6, 5.34, 35.56], [-0.6, 0.94, 33.33], [-7.21, 2.41, 33.33], [-7.21, 3.89, 31.14], [-0.61, 5.37, 31.08], [-0.6, 0.9, 28.76], [-7.21, 2.4, 28.93], [-7.21, 4.28, 27.1], [-0.58, 5.56, 26.33]], "largest_force_eV_per_A": 0.074}, "run_times": ["structure search with the learned potential PET-MAD and D3 (152 atoms): 324 s on 16 vCPUs (AMD EPYC).", "r²SCAN+rVV10 potentials and edges of a bulk crystal in our DFT code, 2 runs (2 to 4 atoms): 7 to 8 s each on 16 vCPUs (AMD EPYC).", "HSE06 band edges of a bulk crystal in our DFT code, 2 runs (2 to 4 atoms): 9 to 15 s each on 16 vCPUs (AMD EPYC).", "r²SCAN+rVV10 relaxation of a slab in our DFT code, 3 runs (44 to 152 atoms): 33 to 3,736 s each on 16 vCPUs (AMD EPYC, Intel Xeon).", "r²SCAN+rVV10 single point of a slab in our DFT code (152 atoms): 626 s on 60 vCPUs (Intel Xeon).", "r²SCAN+rVV10 single point of a slab in our DFT code, 2 runs (44 to 108 atoms): 37 to 259 s each on 16 vCPUs (Intel Xeon)."]}